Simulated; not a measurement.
{"series": "Adsorption of the compounds MCl4 on bare bixbyite Y₂O₃(111)", "what_changes": "the central atom M", "about": "These values are gathered from the members' own records, and the series may have further members that aren't given here. A pair of members is compared in the methods that have both. The methods disagree on it if two put it in opposite orders, each by more than any stated margin, and it's otherwise too close to tell if one is within that margin. Signs are counted likewise. A percentage is null where the mean size is within the margin. Agreement between methods doesn't show that they're right.", "quantities": [{"quantity": "adsorption energy, in eV", "methods_and_checks": ["Plane-wave PAW DFT, with one adsorbate in a periodic slab's cell. A learned potential proposed the poses, r²SCAN+rVV10 relaxed the best, and the other functionals took its lowest structure, which they relaxed again on metals and left as it was elsewhere, so another form may be lower in them. Each value is for the lowest structure found in which the adsorbate stays whole, counted from the clean slab and the free adsorbate, and is negative for binding. A member that reacted in every start, or in effect in its lowest structure, is missing. Reactions weren't searched for and no barrier was calculated, so a member with no remark on a lower product may be only metastable too. Members can also differ in their cell, as each one's coverage shows, and unlike surfaces in their slab's thickness and in how fully they're ended."], "members": [{"member": "SiCl4", "note": "0.5 per nm²; Cl bonded to the surface's Y at 3.07 Å; the search also met a lower product of a reaction, at -4.10 eV in r²SCAN+rVV10; its class is unchecked against measurements", "r²SCAN+rVV10": -0.77, "rev-vdW-DF2": -0.64, "RPBE-D3": -0.56, "HSE06-D3": -0.96, "ωB97M-V": -0.81}, {"member": "TiCl4", "note": "0.5 per nm²; Ti bonded to the surface's O at 1.73 Å; the search also met a lower product of a reaction, at -3.84 eV in r²SCAN+rVV10; its class is unchecked against measurements", "r²SCAN+rVV10": -3.7, "rev-vdW-DF2": -3.26, "RPBE-D3": -3.16, "HSE06-D3": -4.02, "ωB97M-V": -3.87}, {"member": "ZrCl4", "note": "0.5 per nm²; Zr bonded to the surface's O at 1.88 Å; its class is unchecked against measurements", "r²SCAN+rVV10": -3.91, "rev-vdW-DF2": -3.46, "RPBE-D3": -3.33, "HSE06-D3": -4.2, "ωB97M-V": -4.09}, {"member": "HfCl4", "note": "0.5 per nm²; Hf bonded to the surface's O at 1.88 Å; the search also met a lower product of a reaction, at -5.44 eV in r²SCAN+rVV10; its class is unchecked against measurements", "r²SCAN+rVV10": -3.87, "rev-vdW-DF2": -3.41, "RPBE-D3": -3.24, "HSE06-D3": -4.14, "ωB97M-V": -4.02}], "agreement": {"margin": 0.05, "all methods": {"on_each_member's_sign": {"agree": 4, "disagree": 0}, "on_each_pair's_order": {"agree": 5, "disagree": 0, "too_close_to_tell": 1}}, "rev-vdW-DF2 against r²SCAN+rVV10": {"on_each_member's_sign": {"agree": 4, "disagree": 0}, "on_each_pair's_order": {"agree": 5, "disagree": 0, "too_close_to_tell": 1}, "mean_difference": 0.37, "mean_absolute_difference_as_percent_of_the_mean_size": 12.1, "mean_absolute_difference_in_changes_between_members_as_percent_of_their_mean_size": 10.4}, "RPBE-D3 against r²SCAN+rVV10": {"on_each_member's_sign": {"agree": 4, "disagree": 0}, "on_each_pair's_order": {"agree": 5, "disagree": 0, "too_close_to_tell": 1}, "mean_difference": 0.49, "mean_absolute_difference_as_percent_of_the_mean_size": 16.0, "mean_absolute_difference_in_changes_between_members_as_percent_of_their_mean_size": 13.6}, "HSE06-D3 against r²SCAN+rVV10": {"on_each_member's_sign": {"agree": 4, "disagree": 0}, "on_each_pair's_order": {"agree": 5, "disagree": 0, "too_close_to_tell": 1}, "mean_difference": -0.267, "mean_absolute_difference_as_percent_of_the_mean_size": 8.7, "mean_absolute_difference_in_changes_between_members_as_percent_of_their_mean_size": 4.3}, "ωB97M-V against r²SCAN+rVV10": {"on_each_member's_sign": {"agree": 4, "disagree": 0}, "on_each_pair's_order": {"agree": 5, "disagree": 0, "too_close_to_tell": 1}, "mean_difference": -0.135, "mean_absolute_difference_as_percent_of_the_mean_size": 4.4, "mean_absolute_difference_in_changes_between_members_as_percent_of_their_mean_size": 4.6}}}]}